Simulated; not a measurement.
{"series": "Adsorption of the compounds MCl5 on Ge(100)-(2×1), with one H on each dimer atom", "what_changes": "the central atom M", "about": "These values are gathered from the members' own records, and the series may have further members that aren't given here. A pair of members is compared in the methods that have both. The methods disagree on it if two put it in opposite orders, each by more than any stated margin, and it's otherwise too close to tell if one is within that margin. Signs are counted likewise. A percentage is null where the mean size is within the margin. Agreement between methods doesn't show that they're right.", "quantities": [{"quantity": "adsorption energy, in eV", "methods_and_checks": ["Plane-wave PAW DFT, with one adsorbate in a periodic slab's cell. A learned potential proposed the poses, r²SCAN+rVV10 relaxed the best, and the other functionals took its lowest structure, which they relaxed again on metals and left as it was elsewhere, so another form may be lower in them. Each value is for the lowest structure found in which the adsorbate stays whole, counted from the clean slab and the free adsorbate, and is negative for binding. A member that reacted in every start, or in effect in its lowest structure, is missing. Reactions weren't searched for and no barrier was calculated, so a member with no remark on a lower product may be only metastable too. Members can also differ in their cell, as each one's coverage shows, and unlike surfaces in their slab's thickness and in how fully they're ended."], "members": [{"member": "MoCl5", "note": "0.8 per nm²; Mo bonded to the surface's H at 1.96 Å; its class is unchecked against measurements; its own record has a doubt", "r²SCAN+rVV10": -0.92, "rev-vdW-DF2": -0.87, "RPBE-D3": -0.98, "HSE06-D3": -1.08}, {"member": "TaCl5", "note": "0.8 per nm²; Ta bonded to the surface's H at 1.99 Å; its class is unchecked against measurements", "r²SCAN+rVV10": -0.83, "rev-vdW-DF2": -0.75, "RPBE-D3": -0.82, "HSE06-D3": -1.09, "ωB97M-V": -0.91}, {"member": "WCl5", "note": "0.8 per nm²; W bonded to the surface's H at 1.90 Å; its class is unchecked against measurements", "r²SCAN+rVV10": -0.9, "rev-vdW-DF2": -0.83, "RPBE-D3": -0.94, "HSE06-D3": -1.19, "ωB97M-V": -0.96}], "agreement": {"margin": 0.05, "all methods": {"on_each_member's_sign": {"agree": 3, "disagree": 0}, "on_each_pair's_order": {"agree": 0, "disagree": 0, "too_close_to_tell": 3}}, "rev-vdW-DF2 against r²SCAN+rVV10": {"on_each_member's_sign": {"agree": 3, "disagree": 0}, "on_each_pair's_order": {"agree": 2, "disagree": 0, "too_close_to_tell": 1}, "mean_difference": 0.0667, "mean_absolute_difference_as_percent_of_the_mean_size": 7.5, "mean_absolute_difference_in_changes_between_members_as_percent_of_their_mean_size": 33.3}, "RPBE-D3 against r²SCAN+rVV10": {"on_each_member's_sign": {"agree": 3, "disagree": 0}, "on_each_pair's_order": {"agree": 2, "disagree": 0, "too_close_to_tell": 1}, "mean_difference": -0.03, "mean_absolute_difference_as_percent_of_the_mean_size": 4.2, "mean_absolute_difference_in_changes_between_members_as_percent_of_their_mean_size": 77.8}, "HSE06-D3 against r²SCAN+rVV10": {"on_each_member's_sign": {"agree": 3, "disagree": 0}, "on_each_pair's_order": {"agree": 1, "disagree": 0, "too_close_to_tell": 2}, "mean_difference": -0.237, "mean_absolute_difference_as_percent_of_the_mean_size": 26.8, "mean_absolute_difference_in_changes_between_members_as_percent_of_their_mean_size": 144.4}, "ωB97M-V against r²SCAN+rVV10": {"on_each_member's_sign": {"agree": 2, "disagree": 0}, "on_each_pair's_order": {"agree": 0, "disagree": 0, "too_close_to_tell": 1}, "mean_difference": -0.07, "mean_absolute_difference_as_percent_of_the_mean_size": 8.1, "mean_absolute_difference_in_changes_between_members_as_percent_of_their_mean_size": 28.6}}}]}